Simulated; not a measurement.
{"formula": "Ac(OH)2Cl", "space_group": "P2_1/m", "property": "orbital make-up of the electronic states", "method": {"name": "r²SCAN, with Löwdin's projections of the states", "program": "our DFT code", "known_error": "In our tests on 61 crystals, our DFT code and VASP agreed within 0.05 eV on a centre and 1 point on a share nine times in ten, but another choice of orbitals often changes a share by 10 to 60% of itself, and typically moves a centre by 0.1 eV, or by 0.3 for an early metal's d and 0.7 for a metal's p."}, "notes": ["Our DFT code projects the states on free atoms' orbitals, made orthogonal by Löwdin's method, and our own script averages over energy, so counts and shares are approximate.", "A shell's centre is the mean energy of the middle 80% of its filled states, over all its element's atoms, and its marks are the means around their 10% and 90% points. Its count includes its share of the bonds, so a formally empty shell has one too.", "What a shell has below the lowest energy that is counted, as in the 2s bands of N, O and F, is left out, so its count can be short.", "Energies are from the valence-band top, and states are counted down to −12 eV. A shell may have gaps between its marks, so its centre is a mean and needn't be a level. Weight in a distant band can pull a mark far out, and the centre too.", "The shares of the highest filled and the lowest empty state are means over any states that are degenerate with them. Those within 0.3 eV can differ, since a flatter band nearby can outweigh that state.", "The d shell of Ac is wide enough to take in part of the neighbours' states, so its weight in the filled states can be too high.", "The f shell of Ac is empty in the free atom, so its count is mixed in from other states, and its weight in the filled states depends much on the projection.", "The values leave out spin–orbit coupling.", "The remaining notes are on the crystal's structure and ground state.", "The gap in r²SCAN is typically 20 to 30% too narrow, by our tests."], "caution": "Some of these results are doubtful; see the notes after them.", "values": {"filled_shells": {"Ac 6d": {"electrons_per_atom": 1.1, "centre_eV": -2.18, "lower_mark_eV": -4.9, "upper_mark_eV": -1.0}, "Ac 5f": {"electrons_per_atom": 0.4, "centre_eV": -1.87, "lower_mark_eV": -4.9, "upper_mark_eV": -0.6}, "O 2p": {"electrons_per_atom": 4.9, "centre_eV": -2.14, "lower_mark_eV": -4.9, "upper_mark_eV": -0.5}, "H 1s": {"electrons_per_atom": 0.3, "centre_eV": -4.82, "lower_mark_eV": -5.9, "upper_mark_eV": -4.2}, "Cl 3p": {"electrons_per_atom": 5.4, "centre_eV": -1.34, "lower_mark_eV": -2.2, "upper_mark_eV": -0.6}}, "shares_within_0.3_eV_of_the_valence_band_top_percent": {"O 2p": 72, "Cl 3p": 22, "Ac 5f": 2, "Ac 6d": 1, "the rest": 4}, "shares_within_0.3_eV_of_the_conduction_band_bottom_percent": {"H 1s": 18, "O 2p": 5, "Ac 6d": 4, "Ac 5f": 2, "Cl 3p": 1, "the rest": 70}, "shares_of_the_highest_filled_state_percent": {"O 2p": 66, "Cl 3p": 31, "the rest": 3}, "shares_of_the_lowest_empty_state_percent": {"H 1s": 17, "O 2p": 4, "Ac 6d": 3, "Ac 5f": 2, "the rest": 74}}, "structure": {"cell": {"a": 6.515, "b": 4.158, "c": 7.116, "beta": 114.34}, "sites": [["Ac", "2e", 0.1839, 0.25, 0.3615], ["O", "2e", 0.0797, 0.25, 0.6691], ["O", "2e", 0.6036, 0.25, 0.4207], ["H", "2e", 0.2049, 0.25, 0.803], ["H", "2e", 0.6098, 0.25, 0.2875], ["Cl", "2e", 0.742, 0.25, 0.9415]], "relaxed_in": "r²SCAN", "starting_structure": "a guess, made by putting other elements into another crystal's structure, and relaxing or resizing it with learned potentials"}, "ground_state": {"method": "r²SCAN", "program": "our DFT code", "energy_above_hull_meV_per_atom": 0, "magnetic_order": "none"}, "notes_on_the_results": {"notes": ["The rest of the states lies in shells that aren't named, such as most elements' outer s, or in no orbital, as between the atoms. At the conduction-band bottom it is so large that the named shells are a poor description. Most metals' empty p shells aren't projected on, so their neighbours' counts and shares take in part of that weight."]}, "run_times": {"this_property": ["Our DFT code, r²SCAN single point with density of states (12 atoms, 120 k-points, 1,170-point k-mesh for the density of states): 43 s on 16 vCPUs (Intel Xeon)."]}}